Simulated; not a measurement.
{"property": "local vibrational modes of a defect", "host": "4H-SiC", "formula": "SiC", "defect": "S on a site of C paired with Ti on a site of Si", "symbol": "S_C–Ti_Si", "charge": "+2", "space_group_of_the_host": "P6_3mc", "series": ["Local modes of S on a site of C paired with another defect, in 4H-SiC", "Local modes of S_C–Ti_Si in 4H-SiC, by charge", "Local modes of S_C–Ti_Si(+2) across hosts"], "method": "Every value is calculated by DFT, and not measured, in the plane-wave PAW program VASP 6.6.1, and is in the meta-GGA r²SCAN unless it's under another method's name. The cell has 96 sites, on the lattice of r²SCAN in our DFT code, with one mean-value k-point, a cutoff of 500 eV and the PAW files C_GW_new, S_GW, Si and Ti_sv_GW. Its charge has a uniform background, and its forces no correction for that. Each run began with a rough one in PBEsol, from neutral atoms, whose mismatch in charge can set off a BRMIX warning there. The form and spin that it starts from were the lowest at this charge in HSE06, in a search of many sites, shapes and spins in our DFT code, on an earlier build, in which this charge is stable for some Fermi levels. That leaves out states whose carrier spreads into the host's bands. Such a search misses a lower form in about 4% of cases. r²SCAN relaxed that start, and moved the light atom (S#1) by ±0.02 Å along three axes. The other force constants began as the perfect supercell's in r²SCAN, with guessed springs for new bonds. Those that a local mode needs were then calculated, by further moves along it, until at least 95% of it lay along calculated moves. That analysis is by our own code. To compare methods, the screened hybrid HSE06 and the GGAs PBEsol and RPBE were each set to relax the defect in that cell, and to move one light atom there along its stiffest axis. All keep that one lattice. Each method's own would change its values. There is no dispersion term, spin–orbit coupling, temperature or zero-point expansion of the lattice.", "lab_check": "For modes of heavier atoms, r²SCAN passed a check against 45 measured lines in semiconductors, with none in an oxide. It found no mode for one. Its harmonic values of the rest were 2.0% off on average and 9% at worst, and its changes between defects in one host were 8% off, with the right sign in 269 of the 270 that were over 3%. HSE06 was about 2% off, and PBEsol and RPBE 3 to 4% too low. Over both H and heavier atoms, 45 isotope shifts were 4.6% off. Most of the measured lines were read in abstracts, reviews and tables, and no mode in a gap of the host's bands was among them.", "known_error": "In 95 defects in oxides, nitrides and other crystals with wide gaps, a cell of about twice this size changed local modes by 0.5% on average and 2.6% at most, but for one that relaxed otherwise. A 2×2×2 k-mesh changed those of about 120 defects by 0.2% on average and 3% at most. Harder PAW files at 950 eV changed 115 defects' modes by 0.5% on average and 7% at most. Moving every atom changed three defects' by at most 0.2%. A mode near a band's edge can count as local in one cell and not in another, and one can be missed if it's weakly localised, above all in a gap, or if it lies mostly on a displaced neighbour. Under 1,000 cm⁻¹ HSE06's values, which come from its forces, are now and then rough. ", "definitions": "A local mode here lies outside the perfect crystal's phonon bands (over 1% above their top, or in a gap and 2.5% clear of them), and has at least 30% of its kinetic energy on the light atoms and their neighbours. The defect's other atoms may have modes of their own, which are given apart, and only where they were calculated and lie over 2% above the bands. The point group is that of the atoms within about 3 Å of the defect, to 0.05 Å. Modes that it makes degenerate are given as one, at their mean, since the cell's shape and its k-points can split them, and can lower the point group too. Wavenumbers are harmonic unless they're called anharmonic, and are for each element's commonest isotope. Whether a mode shows in infrared absorption or Raman scattering isn't calculated. A light atom's force constants and own wavenumbers are with every other atom held, along its three principal axes, and aren't lines of a spectrum. Its quartiles are those of the wavenumbers among which its kinetic energy along that axis is shared once all atoms move. Inside the host's bands these are rough, since they rest mostly on the perfect crystal's force constants, and are no sharp lines. A small v is a vacancy.", "structure_in_r²SCAN": {"shape": "One S lies on a 4-fold site of C, with 3 Si at 2.18 Å and 1 Ti at 2.47 Å. One Ti lies 0.76 Å from a 4-fold site of Si, with 4 C at 1.97 to 2.25 Å, 1 S at 2.47 Å and 3 Si at 2.61 Å. Those two atoms are 2.47 Å apart.", "point_group": "C3v", "atoms_Å": {"S#1": "0.000 0.000 0.000", "Si#2": "-0.001 2.000 0.872", "Si#3": "-1.736 -1.000 0.869", "Si#4": "1.735 -1.001 0.869", "Ti#5": "-0.001 -0.001 -2.465"}, "largest_force_left_eV/Å": 0.005}, "electrons_in_r²SCAN": {"net_spin_μB": 0, "least_gap_within_one_spin_at_the_k_point_eV": 2.53, "energies_of_other_net_spins_above_it_unrelaxed_eV": {"2 μB": 2.5}}, "top_of_the_host's_phonon_bands_in_r²SCAN": "956 cm⁻¹, from the force constants of a perfect cell of 160 sites. Those lack the long-range field of the longest longitudinal optical waves, which may lie higher, or in a gap. Without that field a gap among the optical bands can also close, and a mode in it then isn't listed.", "local_modes": "In r²SCAN none was found about S#1, whose motion is shared among the host's own modes, or only weakly localised.", "light_atoms_in_r²SCAN": [{"atom": "S#1", "neighbours_Å": {"Si#2": 2.182, "Si#4": 2.183, "Si#3": 2.183, "Ti#5": 2.465}, "principal_axes": [{"axis": "-0.16 -0.99 -0.02", "force_constant_eV/Å²": 19.1, "own_wavenumber_cm⁻¹": 403, "quartiles_cm⁻¹": [270, 360, 500]}, {"axis": "-0.99 0.16 -0.02", "force_constant_eV/Å²": 18.8, "own_wavenumber_cm⁻¹": 400, "quartiles_cm⁻¹": [270, 360, 510]}, {"axis": "-0.03 -0.02 1.00", "force_constant_eV/Å²": 16.1, "own_wavenumber_cm⁻¹": 370, "quartiles_cm⁻¹": [280, 360, 430]}]}], "own_wavenumber_of_S#1_along_its_stiffest_axis": {"by_method_cm⁻¹": {"r²SCAN": 403, "HSE06": 404, "PBEsol": 389, "RPBE": 395}, "methods'_range_as_%_of_their_mean": 3.7}, "bonds_by_method_Å": {"mean from S#1 to Si#2, Si#4 and Si#3": {"r²SCAN": 2.183, "HSE06": 2.184, "PBEsol": 2.19, "RPBE": 2.187}}, "host_crystal": {"primitive_cell_Å": ["3.0779 0.0000 0.0000", "-1.5390 2.6655 0.0000", "0.0000 0.0000 10.0772"], "supercell_matrices": {"96 sites": [[4, 2, 0], [-2, 2, 0], [1, 2, 1]]}}, "run_times": ["r²SCAN relaxation, force constants and local modes, in VASP, in the small cell (96 atoms): 903 s on 16 vCPUs (AMD EPYC).", "HSE06 relaxation and displacements, in VASP, in the small cell (96 atoms): 863 s on 32 vCPUs (AMD EPYC).", "PBEsol relaxation and displacements, in VASP, in the small cell (96 atoms): 266 s on 16 vCPUs (AMD EPYC).", "RPBE relaxation and displacements, in VASP, in the small cell (96 atoms): 206 s on 16 vCPUs (Intel Xeon).", "r²SCAN single point at another spin, in VASP, in the small cell (96 atoms): 169 s on 16 vCPUs (AMD EPYC)."]}